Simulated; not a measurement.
{"material": "amorphous Si₅₂Al₄₈ oxynitride with 15% N", "family": "silicate, aluminate and oxynitride glasses", "design": {"Al": 48, "Mg": 0, "Sr": 0, "La": 0, "Y": 0, "Sc": 0, "Ta": 0, "Ti": 0, "nitrogen": 15}, "nominal_atomic_percent": {"Si": 19.72, "Al": 18.2, "O": 52.77, "N": 9.31}, "method": "One small cell of this glass, which a learned potential quenched from the melt. r²SCAN in the DFT code relaxed the atoms without spin, in a cell whose volume the potential had set, and HSE06 was run on the result. A gap lies between a cell's highest filled and lowest empty levels at Γ, so tail and defect states count. The formation energy is from the elements' crystals and O₂ and N₂ molecules, with no correction. The quench is many orders of magnitude faster than any real melt's, and the glass has no hydrogen or pores, so a deposited film may be denser or lighter. This composition may crystallise, unmix or lose nitrogen when it is really melted.", "check_against_measurements": "None of these values has been checked against measurements.", "atoms_in_the_cell": {"Al": 15, "N": 7, "O": 42, "Si": 15}, "shows_crystalline_order": false, "formation_energy_ev_per_atom": -2.678, "r2scan_gap_ev": 3.422, "hse06_gap_ev": 4.378, "relaxation": {"converged": true, "steps": 6, "energy_change_ev": -0.085, "largest_force_left_ev_per_angstrom": 0.032}, "structure_from_the_learned_potential": {"cubic_cell_side_angstrom": 9.981, "positions_angstrom": {"Al": [[4.965, 5.362, 1.658], [2.32, 6.505, 7.439], [3.265, 0.285, 3.313], [1.98, 4.8, 4.956], [6.867, 1.696, 9.446], [8.422, 0.001, 4.554], [9.732, 8.515, 6.404], [5.252, 1.142, 1.562], [3.854, 0.806, 8.742], [3.971, 8.405, 0.712], [1.348, 9.98, 0.851], [6.556, 5.38, 7.956], [7.204, 7.494, 6.544], [6.437, 5.161, 4.518], [7.717, 2.671, 4.763]], "N": [[3.789, 7.338, 6.718], [4.43, 9.029, 9.039], [9.74, 0.228, 5.887], [5.036, 1.898, 9.876], [7.951, 9.117, 2.949], [8.351, 8.081, 5.265], [9.223, 4.505, 1.511]], "O": [[1.101, 2.291, 7.273], [1.338, 7.72, 6.442], [9.589, 0.048, 0.853], [7.157, 0.91, 7.943], [6.974, 0.703, 1.032], [4.664, 1.086, 7.087], [8.962, 1.648, 3.482], [7.747, 8.241, 0.311], [4.483, 6.939, 1.339], [2.096, 8.287, 1.019], [4.234, 9.731, 1.915], [3.25, 3.612, 4.867], [1.784, 4.844, 6.927], [6.11, 7.066, 8.117], [2.531, 6.418, 4.597], [5.977, 8.903, 6.618], [2.432, 6.491, 9.119], [6.963, 0.95, 5.264], [6.903, 5.681, 6.241], [7.922, 4.313, 3.902], [3.971, 4.217, 0.779], [1.599, 0.553, 2.635], [0.059, 7.084, 9.927], [5.487, 4.212, 8.486], [6.602, 4.945, 1.254], [1.14, 2.856, 1.986], [8.679, 7.775, 7.767], [3.097, 9.108, 4.581], [6.533, 6.77, 3.823], [9.046, 6.62, 3.052], [7.99, 5.67, 9.165], [2.332, 0.737, 9.647], [5.014, 4.674, 3.319], [4.47, 1.845, 3.191], [1.198, 2.11, 4.667], [1.621, 5.538, 1.422], [8.915, 2.841, 5.986], [7.813, 3.112, 9.651], [0.524, 4.637, 4.029], [5.986, 3.314, 4.992], [3.201, 3.105, 8.442], [0.92, 3.934, 9.398]], "Si": [[4.879, 8.115, 7.738], [4.588, 3.282, 4.101], [6.161, 0.603, 6.717], [2.799, 7.77, 5.398], [1.577, 6.823, 0.44], [0.826, 4.146, 1.036], [7.912, 7.6, 3.691], [8.142, 9.499, 1.335], [9.221, 5.023, 3.162], [8.576, 7.263, 9.33], [0.204, 1.828, 6.005], [0.622, 1.851, 3.179], [4.447, 3.457, 9.451], [7.891, 4.474, 0.483], [1.716, 3.542, 8.029]]}}, "structure_relaxed_by_dft": {"cubic_cell_side_angstrom": 9.981, "positions_angstrom": {"Al": [[4.972, 5.376, 1.671], [2.316, 6.511, 7.449], [3.227, 0.284, 3.313], [1.982, 4.802, 4.948], [6.867, 1.698, 9.435], [8.428, 9.956, 4.569], [9.733, 8.505, 6.391], [5.226, 1.132, 1.544], [3.854, 0.797, 8.744], [3.963, 8.397, 0.715], [1.324, 0.011, 0.822], [6.547, 5.379, 7.951], [7.198, 7.504, 6.562], [6.44, 5.17, 4.512], [7.747, 2.671, 4.769]], "N": [[3.796, 7.345, 6.721], [4.421, 9.033, 9.052], [9.773, 0.215, 5.863], [5.035, 1.909, 9.869], [7.971, 9.11, 2.945], [8.323, 8.092, 5.27], [9.223, 4.501, 1.513]], "O": [[1.124, 2.273, 7.28], [1.34, 7.704, 6.433], [9.563, 0.052, 0.809], [7.155, 0.924, 7.934], [6.951, 0.686, 1.022], [4.655, 1.073, 7.077], [8.972, 1.675, 3.483], [7.739, 8.21, 0.329], [4.514, 6.961, 1.366], [2.083, 8.294, 0.992], [4.201, 9.74, 1.919], [3.268, 3.624, 4.891], [1.767, 4.852, 6.922], [6.102, 7.063, 8.124], [2.548, 6.415, 4.582], [5.978, 8.908, 6.64], [2.45, 6.495, 9.124], [6.979, 0.953, 5.268], [6.899, 5.69, 6.238], [7.917, 4.31, 3.897], [3.971, 4.248, 0.774], [1.568, 0.557, 2.62], [0.061, 7.082, 9.914], [5.507, 4.204, 8.498], [6.594, 4.91, 1.255], [1.174, 2.871, 1.99], [8.672, 7.766, 7.772], [3.079, 9.127, 4.594], [6.513, 6.77, 3.811], [9.035, 6.617, 3.079], [7.978, 5.658, 9.173], [2.322, 0.753, 9.638], [5.015, 4.672, 3.332], [4.466, 1.858, 3.192], [1.222, 2.094, 4.665], [1.624, 5.543, 1.42], [8.949, 2.829, 5.989], [7.842, 3.091, 9.656], [0.525, 4.623, 4.018], [5.996, 3.306, 5.009], [3.215, 3.136, 8.428], [0.929, 3.923, 9.403]], "Si": [[4.881, 8.127, 7.753], [4.597, 3.286, 4.116], [6.159, 0.609, 6.715], [2.809, 7.77, 5.396], [1.576, 6.826, 0.434], [0.831, 4.153, 1.035], [7.893, 7.596, 3.697], [8.13, 9.488, 1.327], [9.217, 5.025, 3.163], [8.572, 7.247, 9.329], [0.228, 1.811, 6.008], [0.624, 1.872, 3.18], [4.442, 3.47, 9.457], [7.886, 4.456, 0.49], [1.718, 3.545, 8.025]]}}, "run_times": ["a learned potential's quench at 7 K/ps in LAMMPS, 4 melts to a run, 4 runs (398 to 401 atoms): 3,436 to 3,701 s each on 4 vCPUs (AMD EPYC).", "a learned potential's quench of 6 small cells in LAMMPS (79 atoms): 230 s on 4 vCPUs (AMD EPYC).", "r²SCAN relaxation, 6 runs (79 to 82 atoms): 16 to 38 s each on 16 vCPUs (AMD EPYC, Intel Xeon).", "r²SCAN single point, 6 runs (79 to 82 atoms): 6 to 19 s each on 16 vCPUs (AMD EPYC, Intel Xeon).", "HSE06 single point, 6 runs (79 to 82 atoms): 13 to 27 s each on 16 vCPUs (AMD EPYC, Intel Xeon)."]}